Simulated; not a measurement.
{"formula": "Ra2Os7O18", "space_group": "P-1", "property": "orbital make-up of the electronic states", "method": {"name": "r²SCAN, with Löwdin's projections of the states", "program": "our DFT code", "known_error": "In our tests on 61 crystals, our DFT code and VASP agreed within 0.05 eV on a centre and 1 point on a share nine times in ten, but another choice of orbitals often changes a share by 10 to 60% of itself, and typically moves a centre by 0.1 eV, or by 0.3 for an early metal's d and 0.7 for a metal's p."}, "notes": ["Our DFT code projects the states on free atoms' orbitals, made orthogonal by Löwdin's method, and our own script averages over energy, so counts and shares are approximate.", "A shell's centre is the mean energy of the middle 80% of its filled states, over all its element's atoms, and its marks are the means around their 10% and 90% points. Its count includes its share of the bonds, so a formally empty shell has one too.", "What a shell has below the lowest energy that is counted, as in the 2s bands of N, O and F, is left out, so its count can be short.", "Energies are from the Fermi level, and states are counted down to −12 eV. A shell may have gaps between its marks, so its centre is a mean and needn't be a level. Weight in a distant band can pull a mark far out, and the centre too.", "Densities of states are of both spins, and are converged to about 5%, except beside narrow peaks and in dips. Those at the Fermi level are averaged over about 0.1 eV, so beside a steep edge they take in its tail.", "The rest of the states lies in shells that aren't named, such as most elements' outer s, or in no orbital, as between the atoms. Most metals' empty p shells aren't projected on, so their neighbours' counts and shares take in part of that weight.", "The empty d shell of Ra is projected on for the shares, and not for the counts.", "The d shell of Ra is wide enough to take in part of the neighbours' states, so its weight at the Fermi level can be too high.", "These states are calculated without spin–orbit coupling, which would split Os 5d.", "The remaining notes are on the crystal's structure and ground state.", "Nearly all the compounds of Ra from which the hull is built are copies of like elements' compounds, so a missing competing phase is likelier than usual.", "Without a U, r²SCAN can turn an insulating oxide or halide with moments into a metal.", "The magnetic orders were compared without spin–orbit coupling, which is strong on Os, and can change which is lowest.", "r²SCAN can give a metal moments that are too large, or that the real one lacks, and can choose the wrong order."], "structure": {"cell": {"a": 6.851, "b": 7.318, "c": 7.476, "alpha": 94.99, "beta": 92.01, "gamma": 115.35}, "sites": [["Ra", "2i", 0.3109, 0.6825, 0.1227], ["Os", "1a", 0, 0, 0], ["Os", "2i", 0.1953, 0.3669, 0.6766], ["Os", "2i", 0.2093, 0.8557, 0.6813], ["Os", "2i", 0.3718, 0.282, 0.3983], ["O", "2i", 0.0751, 0.7656, 0.4577], ["O", "2i", 0.0873, 0.2541, 0.8996], ["O", "2i", 0.1142, 0.5846, 0.7601], ["O", "2i", 0.0895, 0.1488, 0.2489], ["O", "2i", 0.2617, 0.9762, 0.925], ["O", "2i", 0.2894, 0.1409, 0.6194], ["O", "2i", 0.331, 0.5349, 0.4734], ["O", "2i", 0.4834, 0.555, 0.7955], ["O", "2i", 0.5068, 0.9069, 0.6747]], "relaxed_in": "r²SCAN", "starting_structure": "a guess, made by putting other elements into another crystal's structure, with its cell estimated from like compounds, by learned potentials and a fit to DFT's volumes"}, "values": {"filled_shells": {"Os 5d": {"electrons_per_atom": 5.6, "centre_eV": -4.33, "lower_mark_eV": -8.5, "upper_mark_eV": -0.5}, "O 2p": {"electrons_per_atom": 4.9, "centre_eV": -5.3, "lower_mark_eV": -8.4, "upper_mark_eV": -2.4}}, "states_at_the_fermi_level_per_eV_per_atom": 0.31, "mean_states_per_eV_per_atom_in_ranges_from_the_fermi_level": {"−1.5 to 0 eV": 0.46, "−0.3 to 0 eV": 0.34, "0 to 0.3 eV": 0.26, "0 to 1.5 eV": 0.43}, "shares_at_the_fermi_level_percent": {"Os 5d": 64, "O 2p": 32, "Ra 6d": 1, "the rest": 3}, "states_at_the_fermi_level_per_eV_per_atom_of_its_element": {"Ra 6d": 0.038, "Os 5d": 0.76, "O 2p": 0.15}}, "ground_state": {"method": "r²SCAN", "program": "our DFT code", "energy_above_hull_meV_per_atom": 0, "magnetic_order": "ferrimagnetic"}, "notes_on_the_results": {"notes": ["Within 1.5 eV of the Fermi level the density of states, per eV and atom and averaged over about 0.1 eV, is highest (0.68) at +0.70 eV. It stays above half of that from +0.33 to +1.43 eV. Within 1.5 eV of the Fermi level it is lowest (0.22) at the upper end of that range."]}, "run_times": {"this_property": ["Our DFT code, r²SCAN single point with density of states, 2 runs (27 atoms, 180 k-points, 990-point k-mesh for the density of states, spin-polarised): 13 min each on 16 vCPUs (Intel Xeon).", "Of these, the runs added for the analysis of the shells (methods run: r²SCAN) used 3.5 vCPU-hours.", "Of these, the runs added for the analysis of the Fermi level (methods run: r²SCAN) used 3.4 vCPU-hours.", "A calculation may also rest on runs that weren't added for it."]}}